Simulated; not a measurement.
{"material": "C2/m Ni₃Sn₄(100) on F-43m ZnS(100)", "family": "metals on semiconductors and insulators", "design": {"substrate": "ZnS", "film": "Ni3Sn4", "fit": 1}, "method": "One abrupt interface between two stoichiometric slabs in vacuum, at 0 K, with the film strained to the substrate. Indices are on the axes of each space group's standard setting. Each crystal was relaxed beforehand in r²SCAN+rVV10 in VASP. The learned potential PET-MAD ranked its faces and endings, and with D3 chose the arrangement, and but for magnetic metals and some other magnets set the film's thinning and inner displacements and each slab's far face, which DFT holds as they are. r²SCAN+rVV10 in our DFT code (PAW, 480 eV, dipole correction) relaxed up to 6 Å on each side of the interface, and the same atoms of each slab alone, for up to three pairs of endings. The values are those of the pair with the highest work of separation less the cost of its two cuts, which is the potential's less what the bare slabs gain in DFT. That pair's bare film is then compared, by its shape, with a table, made once beforehand, of the substrates that this library's calculations relaxed for the same cut of its face. Here the most like of them lies clearly above the lowest in a cell that tiles this one, of those with no more paired anions. So the film is also started from that lowest slab, strained to fit, and relaxed and run in the same way as the search's. It ends 0.34 J/m² lower, so the work of separation, the film's bare levels and the dipole are that film's. Band edges are those of the unstrained bulk crystals in HSE06, plus any spin–orbit shift, lined up by the atoms' potentials in each slab's middle, and followed to the interface along any field there. The spin–orbit shifts of ZnS are from r²SCAN in VASP.", "check_against_measurements": {"summary": "The barriers were compared with published measurements on 249 pairs, whatever face was measured and with a pair's two barriers related by its measured gap, and were 0.45 eV off for electrons and 0.53 for holes (root mean square), with the largest misses on wide gaps. Their differences between two substrates under one metal beat predicting none, though for electrons only narrowly without the gaps of over 5 eV, but those between two metals on one substrate didn't: they were 0.44 eV off against 0.38, though 70% of those measured at 0.2 eV or more had the right sign. The works were compared with those of 62 pairs, mostly from liquid drops on ceramics or glass and then raised by 28% (the median by which the solid metals' calculated surface energies exceed their liquids' measured surface tensions), and were 0.76 J/m² too high on average, most of all on nitrides, SiC and diamond, and their differences were worse than predicting none (1.04 against 0.54 J/m²). The dipole is unchecked. Where two metals' barriers were calculated to differ by 0.65 eV or more, the measured difference was typically a third of that, so a ranking of metals is the calculation's, and may not hold in real contacts. The 25 electron barriers that were calculated at 0.6 eV or less, with 1.5 eV or more for holes, were 0.5 eV too low on average. About a fifth of the library was added after this comparison: most of its magnets, ordered alloys and semimetals, every crystal of over 24 atoms, and those with Pr, Nd or a noble gas. Eleven electron barriers with those metals, seven of them Cr's, were then 0.77 eV off, or 0.43 without Cr on BN, which was 2.2 eV too low. Three more were stopped unfinished.", "properties": {"electron barrier": {"bar": "missed, with an error in a change of substrate of 0.63 eV, against a bar of 0.40 and 1.31 for predicting no change", "least_change_taken_as_resolved": "0.65 eV"}, "hole barrier": {"bar": "missed, with an error in a change of substrate of 0.80 eV, against a bar of 0.40 and 1.71 for predicting no change", "least_change_taken_as_resolved": "0.8 eV"}}, "failed": {"a barrier's change between two metals on one substrate": "an error of 0.44 eV, against a bar of 0.40 and 0.38 for predicting no change", "work of separation": "an error in a change of 1.04 J/m², against a bar of 0.45 and 0.54 for predicting no change"}}, "known_limit": "Against measurements of liquid metals on crystals with a gap, this method's works of separation did worse than predicting no change. They are those of ideal, clean faces, and can be many times the measured ones, above all on diamond, SiC and nitrides. Our DFT code often warns that a k-mesh, which is shifted off Γ, lacks the crystal's symmetry. For 107 bulk crystals with that warning, the HSE06 gaps were within 0.1 eV of VASP's. Its effect on the slabs is untested.", "warnings": ["Nothing tests how far the two crystals would react in time, or whether this interface could be grown. Other faces, endings or oxygen contents can give very different values."], "caution": "Some of these results are doubtful; see the notes after them.", "substrate": {"formula": "ZnS", "space_group": "F-43m", "lattice_lengths_A": [5.37, 5.37, 5.37], "face": "(100)", "cells_in_the_ending": 2, "outer_planes_before_relaxing": "Zn, S₂ at 1.3 Å, Zn₂ at 2.7 Å", "on_the_relaxed_bare_face": "each element's outermost atom lies at a depth of 0.0 Å for Zn and 0.2 Å for S", "hse06_gap_eV": 3.4, "r2scan_rvv10_gap_without_spin_orbit_coupling_eV": 2.7, "spin_orbit_coupling_included": true, "bare_ionisation_energy_eV": 6.3, "bare_electron_affinity_eV": 2.89}, "film": {"formula": "Ni3Sn4", "space_group": "C2/m", "lattice_lengths_A": [12.135, 4.041, 5.201], "face": "(100)", "cells_in_the_ending": 1, "outer_planes_before_relaxing": "Ni, Sn at 0.8 Å, Sn at 2.0 Å, Ni at 2.5 Å", "on_the_relaxed_bare_face": "each element's outermost atom lies at a depth of 0.0 Å for Ni and 0.4 Å for Sn", "note": "The lattice lengths are the unstrained crystal's, and the bare levels the strained film's.", "bare_work_function_eV": 4.42}, "fit": "4 cells of Ni₃Sn₄(100) on 6 of ZnS(100), with [001] along [001], in 86.5 Å² and 140 atoms; the film is strained by +3.3% and −0.3% in the plane and −1.1% along its normal", "values": {"electron_barrier_eV": 1.54, "hole_barrier_eV": 1.86, "work_of_separation_J_per_m2": 1.1, "shortest_distance_across_A": 2.15, "interface_dipole_eV": -0.01}, "standard_errors": {"electron_barrier_eV": 0.1, "hole_barrier_eV": 0.1, "work_of_separation_J_per_m2": 0.14, "interface_dipole_eV": 1.0}, "definitions": {"electron_barrier_eV": "The substrate's conduction edge less the Fermi level.", "hole_barrier_eV": "The Fermi level less the substrate's valence edge.", "work_of_separation_J_per_m2": "The energy to part the interface into two relaxed slabs, with the film still strained.", "shortest_distance_across_A": "The shortest distance between an atom of the substrate and one of the film.", "interface_dipole_eV": "How far joining raises the film's levels against the substrate's, from where a common vacuum level puts them.", "standard_errors": "Rough allowances for tied endings or joined cells, a field in a slab, charge in r²SCAN's bands or a semimetal's gap on the k-mesh. They aren't statistical, and leave out the method's own error."}, "search": ["the learned potential PET-MAD, with D3's dispersion, relaxed 80 placings of 6 pairs of endings, and has a work of separation of 1.55 J/m² for this one, against its own bare slabs", "ZnS(100) is made neutral by a partly filled outer plane, and ends, before relaxing and in 2 cells of its face, in Zn, S₂ at 1.3 Å, Zn₂ at 2.7 Å", "Ni₃Sn₄ ends, before relaxing and in one cell of its face, in Ni, Sn at 0.8 Å, Sn at 2.0 Å, Ni at 2.5 Å"], "other_endings": null, "bonding": "shortest distance across 2.15 Å (Ni–S, the film's atom first); contacts within 1.17 times their covalent radii and 0.7 Å of both atoms' shortest: Ni–S 5.8 per nm² at 2.15–2.48 Å, Ni–Zn 4.6 per nm² at 2.47–2.59 Å, Sn–Zn 4.6 per nm² at 2.77–2.98 Å, Sn–S 1.2 per nm² at 2.83 Å", "structure": {"cell_A": [[3.798, 3.798, 0.0], [-11.392, 11.392, 0.0], [0.0, 0.0, 43.2]], "symbols": "Zn S S Zn Zn S S Zn Zn S S Zn Zn S S Zn Zn S S Zn Zn S S Zn Zn S S Zn Zn S S Zn Zn S S Zn Zn S S Zn Zn S S Zn Zn S S Zn Zn S S Zn Zn S S Zn Zn S S Zn Zn S S Zn Zn S S Zn Zn S S Zn Zn S S Zn Zn S S Zn Zn S S Zn Sn Sn Ni Ni Sn Sn Ni Sn Sn Ni Ni Sn Sn Ni Sn Sn Ni Ni Sn Sn Ni Sn Sn Ni Ni Sn Sn Ni Sn Sn Ni Ni Sn Sn Ni Sn Sn Ni Ni Sn Sn Ni Sn Sn Ni Ni Sn Sn Ni Sn Sn Ni Ni Sn Sn Ni", "substrate_atoms": 84, "positions_from_the_learned_potential_A": [[1.89, 1.9, 7.25], [-0.21, 1.9, 7.45], [0.2, 5.7, 7.45], [3.8, 3.8, 8.84], [-0.0, 3.8, 8.84], [1.9, 3.78, 10.19], [-1.9, 3.82, 10.19], [1.9, 1.9, 11.55], [-1.9, 1.9, 11.53], [-0.0, 1.9, 12.87], [-0.0, 5.7, 12.87], [-3.8, 3.8, 14.21], [0.0, 3.8, 14.21], [1.9, 3.8, 15.56], [-1.9, 3.8, 15.56], [1.9, 1.9, 16.9], [1.9, 5.7, 16.9], [0.0, 1.9, 18.24], [0.0, 5.7, 18.24], [-0.02, 7.59, 19.55], [0.02, 3.8, 19.56], [1.88, 3.78, 20.96], [-1.9, 3.79, 20.85], [-1.89, 5.64, 22.19], [1.83, 5.74, 22.22], [-0.11, 1.8, 23.59], [-0.06, 5.8, 23.58], [0.42, 3.82, 24.59], [-1.9, 5.7, 7.25], [-4.01, 5.7, 7.45], [-3.59, 9.5, 7.45], [-0.0, 7.6, 8.84], [-3.8, 7.6, 8.84], [-1.9, 7.58, 10.19], [-5.7, 7.61, 10.19], [-1.9, 5.7, 11.55], [-5.7, 5.7, 11.53], [-3.8, 5.7, 12.87], [-3.8, 9.49, 12.87], [-7.6, 7.6, 14.21], [-3.8, 7.6, 14.21], [-1.9, 7.6, 15.56], [-5.7, 7.6, 15.56], [-1.9, 5.7, 16.9], [-1.9, 9.49, 16.9], [-3.8, 5.7, 18.24], [-3.8, 9.49, 18.24], [-3.8, 11.39, 19.6], [-3.78, 7.6, 19.57], [-1.88, 7.59, 20.93], [-5.67, 7.61, 20.92], [-5.67, 9.49, 22.27], [-5.55, 5.73, 22.24], [-3.69, 5.51, 23.68], [-3.7, 9.4, 23.49], [-2.87, 7.49, 24.73], [-5.7, 9.5, 7.25], [-7.81, 9.5, 7.45], [-7.39, 13.29, 7.45], [-3.8, 11.39, 8.84], [-7.6, 11.4, 8.84], [-5.7, 11.38, 10.19], [-9.5, 11.41, 10.19], [-5.7, 9.5, 11.55], [-9.49, 9.49, 11.53], [-7.6, 9.49, 12.87], [-7.6, 13.29, 12.87], [-7.6, 15.19, 14.21], [-7.6, 11.39, 14.21], [-5.7, 11.39, 15.56], [-9.49, 11.39, 15.56], [-5.7, 9.49, 16.9], [-5.7, 13.29, 16.9], [-7.6, 9.49, 18.24], [-7.6, 13.29, 18.24], [3.78, 3.8, 19.59], [-7.58, 11.39, 19.59], [-5.7, 11.42, 20.98], [-9.49, 11.36, 20.94], [1.8, 1.84, 22.25], [-5.75, 13.3, 22.36], [-7.57, 9.52, 23.63], [-7.7, 13.58, 23.72], [-8.0, 11.48, 24.68], [-7.09, 14.68, 35.95], [1.28, 3.1, 35.04], [-0.59, 1.24, 34.24], [-7.89, 13.88, 33.55], [-9.74, 12.03, 33.11], [2.29, 4.12, 31.93], [-8.68, 13.09, 31.08], [-8.28, 10.64, 30.27], [-7.56, 14.23, 29.12], [-9.39, 12.41, 28.63], [-9.16, 9.76, 27.91], [1.43, 3.26, 27.13], [-10.13, 11.64, 26.34], [2.83, 4.24, 25.2], [-4.24, 11.83, 35.95], [-7.27, 11.65, 35.04], [-9.14, 9.78, 34.24], [-5.04, 11.03, 33.55], [-6.9, 9.18, 33.11], [-6.26, 12.66, 31.93], [-5.83, 10.24, 31.08], [-5.44, 7.78, 30.25], [-4.75, 11.33, 29.17], [-6.66, 9.43, 28.51], [-6.38, 6.89, 27.9], [-7.18, 11.67, 27.32], [-7.8, 8.36, 26.16], [-6.3, 13.12, 25.44], [-1.4, 8.98, 35.95], [-4.42, 8.8, 35.04], [-6.29, 6.93, 34.24], [-2.19, 8.18, 33.55], [-4.05, 6.33, 33.11], [-3.41, 9.81, 31.93], [-2.98, 7.39, 31.08], [-2.55, 4.93, 30.22], [-1.87, 8.45, 29.14], [-3.72, 6.59, 28.55], [-3.39, 4.08, 27.84], [-4.5, 8.76, 27.32], [-4.77, 5.66, 26.35], [-3.29, 9.86, 25.52], [1.45, 6.13, 35.95], [-1.57, 5.95, 35.04], [-3.44, 4.09, 34.24], [0.65, 5.33, 33.55], [-1.2, 3.48, 33.11], [-0.56, 6.97, 31.93], [-0.14, 4.54, 31.08], [0.26, 2.14, 30.24], [0.98, 5.66, 29.07], [-0.82, 3.84, 28.44], [-0.55, 1.28, 27.87], [-1.48, 6.07, 27.11], [-1.77, 2.87, 26.15], [-0.32, 7.38, 25.14]], "relaxed_positions_A": [[1.89, 1.9, 7.25], [-0.21, 1.9, 7.45], [0.2, 5.7, 7.45], [3.8, 3.8, 8.84], [-0.0, 3.8, 8.84], [1.9, 3.78, 10.19], [-1.9, 3.82, 10.19], [1.9, 1.9, 11.55], [-1.9, 1.9, 11.53], [0.0, 1.9, 12.87], [0.0, 5.7, 12.87], [-3.8, 3.8, 14.21], [0.0, 3.8, 14.21], [1.9, 3.8, 15.56], [-1.9, 3.8, 15.56], [1.9, 1.9, 16.9], [1.9, 5.7, 16.9], [0.0, 1.9, 18.24], [0.0, 5.7, 18.24], [-0.03, 7.59, 19.55], [0.03, 3.79, 19.56], [1.87, 3.77, 20.96], [-1.9, 3.79, 20.84], [-1.89, 5.64, 22.19], [1.83, 5.75, 22.22], [-0.13, 1.8, 23.58], [-0.07, 5.78, 23.58], [0.49, 3.8, 24.57], [-1.9, 5.7, 7.25], [-4.01, 5.7, 7.45], [-3.59, 9.5, 7.45], [-0.0, 7.6, 8.84], [-3.8, 7.6, 8.84], [-1.9, 7.58, 10.19], [-5.7, 7.61, 10.19], [-1.9, 5.7, 11.55], [-5.7, 5.7, 11.53], [-3.8, 5.7, 12.87], [-3.8, 9.49, 12.87], [-7.6, 7.6, 14.21], [-3.8, 7.6, 14.21], [-1.9, 7.6, 15.56], [-5.7, 7.6, 15.56], [-1.9, 5.7, 16.9], [-1.9, 9.49, 16.9], [-3.8, 5.7, 18.24], [-3.8, 9.49, 18.24], [-3.79, 11.39, 19.6], [-3.77, 7.6, 19.58], [-1.88, 7.6, 20.92], [-5.67, 7.61, 20.91], [-5.64, 9.49, 22.28], [-5.55, 5.74, 22.26], [-3.69, 5.51, 23.67], [-3.68, 9.41, 23.5], [-2.87, 7.52, 24.74], [-5.7, 9.5, 7.25], [-7.81, 9.5, 7.45], [-7.39, 13.29, 7.45], [-3.8, 11.39, 8.84], [-7.6, 11.4, 8.84], [-5.7, 11.38, 10.19], [-9.5, 11.41, 10.19], [-5.7, 9.5, 11.55], [-9.49, 9.49, 11.53], [-7.6, 9.49, 12.87], [-7.6, 13.29, 12.87], [-7.6, 15.19, 14.21], [-7.6, 11.39, 14.21], [-5.7, 11.39, 15.56], [-9.49, 11.39, 15.56], [-5.7, 9.49, 16.9], [-5.7, 13.29, 16.9], [-7.6, 9.49, 18.24], [-7.6, 13.29, 18.24], [3.78, 3.79, 19.6], [-7.58, 11.39, 19.59], [-5.69, 11.41, 20.96], [-9.48, 11.36, 20.92], [1.82, 1.83, 22.28], [-5.73, 13.29, 22.34], [-7.55, 9.52, 23.61], [-7.66, 13.57, 23.7], [-7.94, 11.47, 24.66], [-7.14, 14.67, 35.99], [1.23, 3.09, 35.08], [-0.64, 1.23, 34.28], [-7.94, 13.87, 33.59], [-9.79, 12.02, 33.15], [2.24, 4.11, 31.97], [-8.73, 13.08, 31.11], [-8.31, 10.64, 30.3], [-7.6, 14.23, 29.15], [-9.42, 12.41, 28.67], [-9.18, 9.77, 27.93], [1.38, 3.28, 27.15], [-10.13, 11.67, 26.36], [2.81, 4.3, 25.26], [-4.29, 11.82, 35.99], [-7.31, 11.64, 35.08], [-9.18, 9.77, 34.28], [-5.09, 11.02, 33.59], [-6.94, 9.17, 33.15], [-6.3, 12.65, 31.97], [-5.88, 10.23, 31.11], [-5.47, 7.78, 30.28], [-4.77, 11.32, 29.2], [-6.68, 9.44, 28.54], [-6.41, 6.89, 27.93], [-7.2, 11.69, 27.35], [-7.81, 8.39, 26.19], [-6.3, 13.15, 25.46], [-1.44, 8.97, 35.99], [-4.47, 8.79, 35.08], [-6.34, 6.92, 34.28], [-2.24, 8.17, 33.59], [-4.09, 6.32, 33.15], [-3.46, 9.8, 31.97], [-3.03, 7.38, 31.11], [-2.59, 4.93, 30.27], [-1.92, 8.44, 29.16], [-3.77, 6.59, 28.63], [-3.43, 4.11, 27.86], [-4.52, 8.75, 27.31], [-4.77, 5.7, 26.35], [-3.29, 9.89, 25.56], [1.41, 6.12, 35.99], [-1.62, 5.94, 35.08], [-3.49, 4.08, 34.28], [0.61, 5.33, 33.59], [-1.25, 3.47, 33.15], [-0.61, 6.96, 31.97], [-0.18, 4.53, 31.11], [0.23, 2.13, 30.29], [0.94, 5.67, 29.11], [-0.86, 3.84, 28.51], [-0.58, 1.29, 27.92], [-1.5, 6.08, 27.11], [-1.81, 2.87, 26.22], [-0.31, 7.37, 25.14]], "largest_force_eV_per_A": 0.047}, "notes_on_the_results": {"warnings": ["ZnS's bare levels, and so the dipole, are those of its partly filled plane, and may be far from a real surface's. So may the line-up, where the crystals hardly bond.", "Alone, the slab of Ni₃Sn₄ has rearranged, moving an atom of Ni by 2.5 Å. Its bare levels are that slab's, and the work is measured against it.", "The joined cell is the search's own, and wasn't started again from the lower bare film, so it may not be the lowest. A lower one would have a higher work, and could have another line-up and dipole.", "The comparison with measurements had each search's own bare slabs and joined cell, so it doesn't test a work that is found this way.", "Another pair of endings ties with the first, in this ranking or in the potential's alone, so its values could have come first."], "why_null": "Values of other_endings that aren't known to be sound are left out."}, "run_times": ["structure search with the learned potential PET-MAD and D3 (140 atoms): 397 s on 16 vCPUs (AMD EPYC).", "r²SCAN+rVV10 potentials and edges of a bulk crystal in our DFT code (2 atoms): 4 s on 16 vCPUs (AMD EPYC).", "HSE06 band edges of a bulk crystal in our DFT code (2 atoms): 9 s on 16 vCPUs (Intel Xeon).", "r²SCAN+rVV10 relaxation of a slab in our DFT code, 7 runs (56 to 140 atoms): 35 to 530 s each on 16 vCPUs (AMD EPYC).", "r²SCAN+rVV10 single point of a slab in our DFT code, 7 runs (56 to 140 atoms): 51 to 328 s each on 16 vCPUs (AMD EPYC, Intel Xeon).", "r²SCAN+rVV10 relaxation of the film that starts from the table's slab in our DFT code (56 atoms): 177 s on 16 vCPUs (Intel Xeon).", "r²SCAN+rVV10 single point of the film that starts from the table's slab in our DFT code (56 atoms): 187 s on 16 vCPUs (Intel Xeon).", "HSE06 band edges of ZnS, at listed points and over the zone, in our DFT code (2 atoms): 8 s on 16 vCPUs (AMD EPYC)."]}